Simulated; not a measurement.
{"series": "Adsorption of the hydrides of C, N, O and F on hydroxylated monoclinic HfO₂(-111), with 2.3 terminal OH and 2.3 bridging OH per nm², beyond DFT", "what_changes": "the element", "about": "These values are gathered from the members' own records, and the series may have further members that aren't given here. A pair of members is compared in the methods that have both. The methods disagree on it if two put it in opposite orders, each by more than any stated margin, and it's otherwise too close to tell if one is within that margin. Signs are counted likewise. A percentage is null where the mean size is within the margin. Agreement between methods doesn't show that they're right.", "quantities": [{"quantity": "adsorption energy, in eV", "methods_and_checks": ["Plane-wave PAW DFT, with one adsorbate in a periodic slab's cell. A learned potential proposed the poses, r²SCAN+rVV10 relaxed the best, and the other functionals took its lowest structure, which they relaxed again on metals and left as it was elsewhere, so another form may be lower in them. Each value is for the lowest structure found in which the adsorbate stays whole, counted from the clean slab and the free adsorbate, and is negative for binding. A member that reacted in every start, or in effect in its lowest structure, is missing. Reactions weren't searched for and no barrier was calculated, so a member with no remark on a lower product may be only metastable too. Members can also differ in their cell, as each one's coverage shows, and unlike surfaces in their slab's thickness and in how fully they're ended. The methods beyond DFT are single points on r²SCAN+rVV10's structures. The RPA takes the whole slab and PBEsol's orbitals, and rSE adds renormalised single excitations. A CCSD(T)-corrected value is RPA+rSE's on the slab, or failing that r²SCAN+rVV10's, plus CCSD(T)'s difference from it on a capped cluster."], "members": [{"member": "CH4", "note": "0.8 per nm²; C partly bonded to the surface's Hf at 3.14 Å; in r²SCAN+rVV10 its class is unchecked against measurements; in RPA+rSE its class is unchecked against measurements", "RPA+rSE": -0.27, "RPA": -0.19, "r²SCAN+rVV10": -0.3, "rev-vdW-DF2": -0.21, "RPBE-D3": -0.25, "HSE06-D3": -0.31, "ωB97M-V": -0.31}, {"member": "NH3", "note": "0.8 per nm²; N bonded to the surface's Hf at 2.35 Å, hydrogen-bonded; in r²SCAN+rVV10 its class is unchecked against measurements; in RPA+rSE its class is unchecked against measurements", "RPA+rSE": -1.46, "RPA": -1.37, "r²SCAN+rVV10": -1.47, "rev-vdW-DF2": -1.32, "RPBE-D3": -1.26, "HSE06-D3": -1.44, "ωB97M-V": -1.49}, {"member": "H2O", "note": "0.8 per nm²; O bonded to the surface's Hf at 2.29 Å, hydrogen-bonded; in r²SCAN+rVV10 its class is unchecked against measurements; in RPA+rSE its class is unchecked against measurements", "RPA+rSE": -1.36, "RPA": -1.24, "r²SCAN+rVV10": -1.4, "rev-vdW-DF2": -1.23, "RPBE-D3": -1.11, "HSE06-D3": -1.31, "ωB97M-V": -1.38}, {"member": "HF", "note": "0.8 per nm²; F bonded to the surface's Hf at 2.30 Å, hydrogen-bonded; the search also met a lower product of a reaction, at -1.87 eV in r²SCAN+rVV10; in r²SCAN+rVV10 its class is unchecked against measurements; in RPA+rSE its class is unchecked against measurements", "RPA+rSE": -0.71, "RPA": -0.54, "r²SCAN+rVV10": -0.77, "rev-vdW-DF2": -0.61, "RPBE-D3": -0.44, "HSE06-D3": -0.64, "ωB97M-V": -0.69}], "agreement": {"margin": 0.05, "all methods": {"on_each_member's_sign": {"agree": 4, "disagree": 0}, "on_each_pair's_order": {"agree": 6, "disagree": 0}}, "RPA against RPA+rSE": {"on_each_member's_sign": {"agree": 4, "disagree": 0}, "on_each_pair's_order": {"agree": 6, "disagree": 0}, "mean_difference": 0.115, "mean_absolute_difference_as_percent_of_the_mean_size": 12.1, "mean_absolute_difference_in_changes_between_members_as_percent_of_their_mean_size": 7.1}, "r²SCAN+rVV10 against RPA+rSE": {"on_each_member's_sign": {"agree": 4, "disagree": 0}, "on_each_pair's_order": {"agree": 6, "disagree": 0}, "mean_difference": -0.035, "mean_absolute_difference_as_percent_of_the_mean_size": 3.7, "mean_absolute_difference_in_changes_between_members_as_percent_of_their_mean_size": 3.8}, "rev-vdW-DF2 against RPA+rSE": {"on_each_member's_sign": {"agree": 4, "disagree": 0}, "on_each_pair's_order": {"agree": 6, "disagree": 0}, "mean_difference": 0.108, "mean_absolute_difference_as_percent_of_the_mean_size": 11.3, "mean_absolute_difference_in_changes_between_members_as_percent_of_their_mean_size": 6.4}, "RPBE-D3 against RPA+rSE": {"on_each_member's_sign": {"agree": 4, "disagree": 0}, "on_each_pair's_order": {"agree": 6, "disagree": 0}, "mean_difference": 0.185, "mean_absolute_difference_as_percent_of_the_mean_size": 19.5, "mean_absolute_difference_in_changes_between_members_as_percent_of_their_mean_size": 19.0}, "HSE06-D3 against RPA+rSE": {"on_each_member's_sign": {"agree": 4, "disagree": 0}, "on_each_pair's_order": {"agree": 6, "disagree": 0}, "mean_difference": 0.025, "mean_absolute_difference_as_percent_of_the_mean_size": 4.7, "mean_absolute_difference_in_changes_between_members_as_percent_of_their_mean_size": 8.5}, "ωB97M-V against RPA+rSE": {"on_each_member's_sign": {"agree": 4, "disagree": 0}, "on_each_pair's_order": {"agree": 6, "disagree": 0}, "mean_difference": -0.0175, "mean_absolute_difference_as_percent_of_the_mean_size": 2.9, "mean_absolute_difference_in_changes_between_members_as_percent_of_their_mean_size": 4.5}}}]}